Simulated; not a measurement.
{"formula": "Li2Ba2CeSe5", "space_group": "C2/m", "property": "orbital make-up of the electronic states", "method": {"name": "r²SCAN+rVV10, with Löwdin's projections of the states", "program": "our DFT code", "known_error": "In our tests on 61 crystals, our DFT code and VASP agreed within 0.05 eV on a centre and 1 point on a share nine times in ten, but another choice of orbitals often changes a share by 10 to 60% of itself, and typically moves a centre by 0.1 eV, or by 0.3 for an early metal's d and 0.7 for a metal's p."}, "notes": ["Our DFT code projects the states on free atoms' orbitals, made orthogonal by Löwdin's method, and our own script averages over energy, so counts and shares are approximate.", "A shell's centre is the mean energy of the middle 80% of its filled states, over all its element's atoms, and its marks are the means around their 10% and 90% points. Its count includes its share of the bonds, so a formally empty shell has one too.", "Energies are from the valence-band top, and states are counted down to −12 eV, or −17 for Ba 5p, Ce 5d and Se 4p. A shell may have gaps between its marks, so its centre is a mean and needn't be a level. Weight in a distant band can pull a mark far out, and the centre too.", "The shares of the highest filled and the lowest empty state are means over any states that are degenerate with them. Those within 0.3 eV can differ, since a flatter band nearby can outweigh that state.", "The rest of the states lies in shells that aren't named, such as most elements' outer s, or in no orbital, as between the atoms. Most metals' empty p shells aren't projected on, so their neighbours' counts and shares take in part of that weight.", "The empty d shell of Ba is projected on for the shares, and not for the counts.", "The d shells of Ba and Ce are wide enough to take in part of the neighbours' states, so their weight in the filled states can be too high.", "These states are calculated without spin–orbit coupling, which would split Ba 5p, Ce 4f and Se 4p.", "The remaining notes are on the crystal's structure and ground state.", "r²SCAN leaves the 4f electron of trivalent Ce at the Fermi level, which can make an insulator a metal. A partly filled 4f shell has several states in r²SCAN, and a calculation can end in one that is up to 0.1 eV per atom above the lowest."], "caution": "The crystal's structure or ground state is in some doubt; see the notes after the results.", "structure": {"cell": {"a": 14.129, "b": 4.354, "c": 10.048, "beta": 118.34}, "sites": [["Li", "4i", 0.4273, 0, 0.6765], ["Ba", "4i", 0.1713, 0, 0.7147], ["Ce", "2a", 0, 0, 0], ["Se", "2d", 0, 0.5, 0.5], ["Se", "4i", 0.1584, 0, 0.3039], ["Se", "4i", 0.3912, 0, 0.0641]], "relaxed_in": "r²SCAN+rVV10", "starting_structure": "a guess, made by putting other elements into another crystal's structure, and relaxing or resizing it with learned potentials"}, "values": {"filled_shells": {"Ba 5p": {"electrons_per_atom": 6.0, "centre_eV": -12.09, "lower_mark_eV": -12.6, "upper_mark_eV": -11.0}, "Ce 5d": {"electrons_per_atom": 2.2, "centre_eV": null, "lower_mark_eV": null, "upper_mark_eV": -1.1}, "Ce 4f": {"electrons_per_atom": 1.0, "centre_eV": -0.69, "lower_mark_eV": -1.6, "upper_mark_eV": -0.2}, "Se 4p": {"electrons_per_atom": 5.0, "centre_eV": -1.34, "lower_mark_eV": -2.5, "upper_mark_eV": -0.4}}, "shares_within_0.3_eV_of_the_valence_band_top_percent": {"Se 4p": 81, "Ce 4f": 11, "Ba 5d": 5, "Ce 5d": 1, "the rest": 3}, "shares_within_0.3_eV_of_the_conduction_band_bottom_percent": {"Ce 4f": 97, "Se 4p": 2, "Ba 5d": 1, "Ce 5d": 1}, "shares_of_the_highest_filled_state_percent": {"Se 4p": 64, "Ce 4f": 33, "Ba 5d": 1, "the rest": 2}, "shares_of_the_lowest_empty_state_percent": {"Ce 4f": 99}}, "ground_state": {"method": "r²SCAN+rVV10", "program": "our DFT code", "energy_above_hull_meV_per_atom": 0, "magnetic_order": "none"}, "notes_on_the_results": {"notes": ["Part of Ce 5d lies far down, among the s bands, which pull its lower mark down to −11.2 eV, and can pull its centre too, which comes out at −2.87 eV, so neither is given as a value.", "The highest energy at which Ba 5p holds most of the states is −11.79 eV, with no empty range between that and the next filled states.", "The remaining notes are on the crystal's structure and ground state.", "At its size, the gap in r²SCAN+rVV10 is typically 20 to 40% too narrow, by our tests, and can be under half the real one.", "Its Ce comes out tetravalent, with no moment, which is doubtful in a compound without N, O, F or Cl: in our tests Ce was trivalent in all 30 such compounds that had a gap and a measured structure, though most of their formulas ask for that. So the real crystal, if it exists, may have moments on Ce, and then a narrower gap or none, whatever the method's usual error."]}, "run_times": {"this_property": ["Our DFT code, r²SCAN+rVV10 single point with density of states, 2 runs (10 atoms, 8×8×8 k-mesh, 14×14×14 k-mesh for the density of states): 3.6 to 4.1 min each on 16 vCPUs (Intel Xeon).", "Of these, the runs added for the analysis of the shells (methods run: r²SCAN+rVV10) used 66 vCPU-minutes.", "Of these, the runs added for the analysis of the band edges (methods run: r²SCAN+rVV10) used 57 vCPU-minutes.", "A calculation may also rest on runs that weren't added for it."]}}